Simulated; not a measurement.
{"property": "nucleation of a metal on a surface: a small cluster, flat against heaped", "metal": "W", "atoms": 4, "substrate": "W(110)", "series": ["W clusters on W(110), by the number of atoms", "Clusters of 4 atoms on W(110), by the metal", "Clusters of 4 W atoms, by the substrate"], "slab": "The slab was cut from the bulk crystal, and its lowest 48 atoms are held. Its cell has 96 atoms.", "method": "Plane-wave PAW DFT, with a dipole correction, a 3×3 k-mesh and 0.15 eV of Gaussian smearing, from which the energies are extrapolated to none. r²SCAN+rVV10 (cutoff 450 eV) chose the structures. RPBE (420 eV) and PBEsol (420 eV) relaxed those again wherever they give a value, with no wider search. Each of these has its own lattice constant. In the DFT code each final energy had a search for lower electronic states with collinear spins, which doesn't try every magnetic order. There is no spin–orbit, zero-point or thermal term, and no vibrations were calculated. The free atom is in each method's lowest state, which needn't be the real atom's.", "search": "The learned potentials PET-MAD-S v1.6.0 and PET-OMat-S v1.0.0 (with D3) relaxed 216 random, grown and altered starts, and any that split or came within 4.3 Å of its periodic image was dropped. r²SCAN+rVV10 at 450 eV on a 2×2 k-mesh shifted off Γ began to relax 7 of their low structures, and went on with 2, of which 2 had the full settings. A potential also chose some of the relaxations' steps, but every structure here ends on DFT's own forces (at most 0.06 eV/Å, or 0.08 in the other relaxed methods).", "definitions": "A cluster is heaped if an atom sits on top of others, or stands over 1.2 Å above one and clearly further from the slab, so an upright one counts. Any other is called flat, and can be tilted, puckered or even three-dimensional. Either may be a saddle. One under which a bond of the slab has parted counts apart, as reacted. Reactions, alloying and defects weren't searched for. But for their difference, the energies are of the lower of flat and heaped, and a positive binding is a gain.", "known_errors": "This method missed our own marks against measurements. In r²SCAN+rVV10, dimers' binding on metals had a median error of 47% (0.09 eV; always guessing the measured median gives 34%), too strong in 6 of 14, with the right sign in 10 of 11 changes over 0.1 eV. Lone atoms' binding, nearly all on metals, had a median error of 26% (0.53 eV; always guessing the measured median gives 15%), too strong in 21 of 26, with the right sign in 48 of 62 changes over 0.1 eV. Whether the flat cluster of six is the lower gave the observed wetting in 50 of 59 pairs, and wrongly said 'wets' in 9 and 'does not wet' in 0, while guessing that metals alone are wetted gets 50. No nitride, silica or passivated face was among these. A search of twice the effort from another seed, on 25 random pairs of this sort, ended over 0.1 eV lower for 8 of 129 structures and as much higher for 1 (by at most 1.2 eV, or 11% of that one's binding against free atoms). It found 6 forms that the first hadn't, and missed 3. With a denser mesh (and a metal one layer thicker) or a wider sheet, the binding per atom of 12 clusters of four against free atoms moved by at most 0.09 eV (2%). Heaped less flat moved by at most 0.11 eV (10% of its mean size), but for one case whose new search missed the lowest heap, by 2.0 eV.", "energies_eV": {"heaped less flat, for the whole cluster (positive if flat is lower)": {"r²SCAN+rVV10": 2.75, "RPBE": 2.25, "PBEsol": 2.5}, "binding per atom, against lone adatoms": {"r²SCAN+rVV10": 0.43, "RPBE": 0.36, "PBEsol": 0.5}, "binding of the last atom, against a lone adatom": {"r²SCAN+rVV10": 1.05, "RPBE": 0.83, "PBEsol": 1.11}, "energy per atom over the bulk metal": {"r²SCAN+rVV10": 1.02, "RPBE": 0.87, "PBEsol": 1.01}, "binding per atom, against free atoms": {"r²SCAN+rVV10": 7.33, "RPBE": 6.79, "PBEsol": 8.13}, "binding against two clusters, of 2 and 2 atoms": {"r²SCAN+rVV10": 1.27, "RPBE": 1.02, "PBEsol": 1.31}}, "agreement_on_the_sign": {"heaped less flat, for the whole cluster (positive if flat is lower)": "all 3 methods agree", "binding per atom, against lone adatoms": "all 3 methods agree"}, "structures_in_r²SCAN+rVV10": {"surface_cell_ang": [[10.95, -7.74], [7.3, 10.33]], "flat": {"shape": "planar", "raised_atoms": 0, "distances_between_neighbours_ang": [2.56, 2.56, 2.56, 2.56, 2.94], "each_atom's_nearest_in_the_slab_ang": ["W 2.53, W 2.66", "W 2.53, W 2.66", "W 2.57, W 2.57", "W 2.57, W 2.57"], "heights_over_the_clean_slab's_highest_atom_but_H_ang": [2.06, 2.06, 2.11, 2.11], "largest_move_of_a_slab_atom_but_H_ang": 0.09, "bader_charge_e": -0.37, "atoms'_Hirshfeld_moments_muB": [0.0, 0.0, 0.0, 0.0], "moment_of_the_cell_muB": 0.0, "work_function_eV": 4.34, "binding_within_the_cluster_lifted_off_and_frozen_eV": 11.45, "binding_of_that_frozen_cluster_to_the_slab_eV": 17.87, "distance_to_its_periodic_image_ang": 9.2, "atoms_from_its_middle_ang": ["W -0.85 -1.20 -0.03", "W 0.85 1.20 -0.03", "W 1.71 -1.21 0.03", "W -1.71 1.21 0.03"], "nearest_slab_atoms_ang": ["W 0.00 0.00 -2.09", "W 2.75 0.00 -1.99", "W -2.75 0.01 -1.99", "W 0.92 -2.59 -1.99", "W -0.92 2.59 -1.99", "W -1.83 -2.59 -2.07", "W 1.83 2.59 -2.07", "W 3.67 -2.59 -2.03", "W -3.67 2.59 -2.03"]}, "heaped": {"shape": "three-dimensional", "raised_atoms": 1, "distances_between_neighbours_ang": [2.38, 2.41, 2.41, 2.92, 2.92, 2.94], "each_atom's_nearest_in_the_slab_ang": ["W 2.52, W 2.63, W 2.69", "W 3.94", "W 2.52, W 2.63, W 2.69", "W 2.63, W 2.63, W 2.66"], "heights_over_the_clean_slab's_highest_atom_but_H_ang": [1.99, 3.74, 1.99, 2.11], "largest_move_of_a_slab_atom_but_H_ang": 0.13, "bader_charge_e": 0.01, "atoms'_Hirshfeld_moments_muB": [0.0, 0.0, 0.0, 0.0], "moment_of_the_cell_muB": 0.0, "work_function_eV": 4.33, "binding_within_the_cluster_lifted_off_and_frozen_eV": 10.95, "binding_of_that_frozen_cluster_to_the_slab_eV": 15.62, "distance_to_its_periodic_image_ang": 9.7, "atoms_from_its_middle_ang": ["W 0.17 1.68 -0.47", "W -0.04 0.03 1.28", "W -1.52 -0.72 -0.47", "W 1.39 -0.98 -0.34"], "nearest_slab_atoms_ang": ["W -1.05 0.74 -2.46", "W -0.07 -1.89 -2.33", "W 1.75 0.70 -2.33", "W 2.72 -1.92 -2.44", "W -2.89 -1.90 -2.46", "W 0.83 3.36 -2.46", "W -3.76 0.69 -2.40", "W -1.90 3.32 -2.40"]}}, "lone_adatom": {"binding_against_the_free_atom_eV": {"r²SCAN+rVV10": 6.9, "RPBE": 6.43, "PBEsol": 7.63}, "in_r²SCAN+rVV10": {"each_atom's_nearest_in_the_slab_ang": ["W 2.45, W 2.45, W 2.78, W 2.79"], "heights_over_the_clean_slab's_highest_atom_but_H_ang": [1.83], "largest_move_of_a_slab_atom_but_H_ang": 0.13, "bader_charge_e": -0.21, "atoms'_Hirshfeld_moments_muB": [0.0], "moment_of_the_cell_muB": 0.0, "work_function_eV": 4.61}}, "free_atom's_unpaired_electrons": {"r²SCAN+rVV10": 6.0, "RPBE": 6.0, "PBEsol": 6.0}, "bulk_metal_cohesive_energy_eV": {"r²SCAN+rVV10": 8.35, "RPBE": 7.65, "PBEsol": 9.14}, "clean_slab_in_r²SCAN+rVV10": {"work_function_eV": 4.98}, "other_runs": "Those of the lone adatom, the clean slab and the other references are in this pair's record of two atoms, and each smaller cluster's in its own.", "run_times": ["search for a cluster's structures on the learned potential PET-MAD-S v1.6.0 (100 atoms): 515 s on 8 vCPUs (AMD EPYC).", "search for a cluster's structures on the learned potential PET-OMat-S v1.0.0 (100 atoms): 568 s on 8 vCPUs (AMD EPYC).", "r²SCAN+rVV10 points of a first look at a cluster (first steps chosen on PET-MAD-S v1.6.0, corrected to them), in the DFT code, 5 runs (100 atoms): 392 to 732 s each on 16 vCPUs (AMD EPYC).", "r²SCAN+rVV10 points of a first look at a cluster (first steps chosen on PET-OMat-S v1.0.0, corrected to them), in the DFT code, 2 runs (100 atoms): 393 to 458 s each on 16 vCPUs (AMD EPYC).", "r²SCAN+rVV10 points that relax a cluster (first steps chosen on PET-MAD-S v1.6.0, corrected to them), in the DFT code, 2 runs (100 atoms): 150 to 295 s each on 8 vCPUs (AMD EPYC).", "r²SCAN+rVV10 points that relax a cluster, with the search for lower states (first steps chosen on PET-MAD-S v1.6.0, corrected to them), in the DFT code, 2 runs (100 atoms): 533 to 1,248 s each on 32 vCPUs (AMD EPYC).", "RPBE points that relax a cluster, with the search for lower states (first steps chosen on PET-MAD-S v1.6.0, corrected to them), in the DFT code, 2 runs (100 atoms): 238 to 349 s each on 32 vCPUs (AMD EPYC).", "PBEsol points that relax a cluster, with the search for lower states (first steps chosen on PET-MAD-S v1.6.0, corrected to them), in the DFT code, 2 runs (100 atoms): 223 to 240 s each on 32 vCPUs (AMD EPYC).", "r²SCAN+rVV10 single points of a cluster lifted off its slab, with the search for lower states, in the DFT code, 2 runs (4 atoms): 222 to 472 s each on 8 vCPUs (AMD EPYC)."]}